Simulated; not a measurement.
{"material": "F-43m BeS(111)B on C2/c Y₂SiO₅(10-1)", "family": "junctions of semiconductors and insulators", "design": {"substrate": "Y2SiO5", "film": "BeS", "fit": 1}, "method": "One abrupt interface between two stoichiometric slabs in vacuum, at 0 K, with the film strained to the substrate. Indices are on the axes of each space group's standard setting. Each crystal was relaxed beforehand in r²SCAN+rVV10 in VASP. The learned potential PET-MAD ranked its faces and endings, and with D3 chose the arrangement, and but for magnetic metals and some other magnets set the film's thinning and inner displacements and each slab's far face, which DFT holds as they are. r²SCAN+rVV10 in our DFT code (PAW, 480 eV, dipole correction) relaxed up to 6 Å on each side of the interface, and the same atoms of each slab alone, for up to three pairs of endings. The values are those of the pair with the highest work of separation less the cost of its two cuts, which is the potential's less what the bare slabs gain in DFT. Band edges are those of the unstrained bulk crystals in HSE06, plus any spin–orbit shift from r²SCAN in VASP, lined up by the atoms' potentials in each slab's middle, and followed to the interface along any field there.", "check_against_measurements": {"summary": "The valence offsets were compared with published measurements on 103 pairs, whatever face was measured, and the conduction offsets on 40, many of them derived from measured gaps. They were 0.91 and 0.93 eV off (root mean square). Half of the valence offsets were within 0.38 eV, but 19 missed by over 1 eV, and the worst by 3.9 eV. Sorted afterwards, those with a face that is said to be made neutral by a partly filled plane, or with a warning of a field, did no better than predicting no change, and those with a gap of over 6 eV were about 1.2 eV off. The work and the dipole are unchecked. About a fifth of the library was added after this comparison: most of its magnets, ordered alloys and semimetals, every crystal of over 24 atoms, and those with Pr, Nd or a noble gas.", "properties": {"valence offset": {"bar": "missed, with a mean error in a change of 0.92 eV, against a bar of 0.35 and 1.76 for predicting no change", "least_change_taken_as_resolved": "0.95 eV"}, "conduction offset": {"bar": "missed, with a mean error in a change of 0.70 eV, against a bar of 0.35 and 1.42 for predicting no change", "least_change_taken_as_resolved": "0.95 eV"}}}, "known_limit": "Our DFT code often warns that a k-mesh, which is shifted off Γ, lacks the crystal's symmetry. For 107 bulk crystals with that warning, the HSE06 gaps were within 0.1 eV of VASP's. Its effect on the slabs is untested.", "warnings": ["Only those faces of Y₂SiO₅ that have small cells were tried, so it may have one of lower energy.", "Nothing tests how far the two crystals would react in time, or whether this interface could be grown. Other faces, endings or oxygen contents can give very different values."], "caution": "Some of these results are doubtful; see the notes after them.", "substrate": {"formula": "Y2SiO5", "space_group": "C2/c", "lattice_lengths_A": [14.412, 6.704, 10.377], "face": "(10-1)", "cells_in_the_ending": 1, "outer_planes_before_relaxing": "O₂, Y₂O₂ at 0.4 Å, Si₂O₂ at 1.2 Å, Y₂O₂ at 1.8 Å", "on_the_relaxed_bare_face": "each element's outermost atom lies at a depth of 0.0 Å for O, 0.6 Å for Y and 1.1 Å for Si", "hse06_gap_eV": 6.56, "r2scan_rvv10_gap_without_spin_orbit_coupling_eV": 5.42, "spin_orbit_coupling_included": true, "bare_ionisation_energy_eV": 7.17, "bare_electron_affinity_eV": 0.61}, "film": {"formula": "BeS", "space_group": "F-43m", "lattice_lengths_A": [4.865, 4.865, 4.865], "face": "(111)B", "cells_in_the_ending": 4, "outer_planes_before_relaxing": "Be, S₄ at 2.1 Å, Be₄ at 2.8 Å", "on_the_relaxed_bare_face": "each element's outermost atom lies at a depth of 0.0 Å for Be and 0.4 Å for S", "note": "The lattice lengths are the unstrained crystal's, and the bare levels the strained film's.", "hse06_gap_eV": 4.08, "r2scan_rvv10_gap_without_spin_orbit_coupling_eV": 3.53, "spin_orbit_coupling_included": false, "bare_ionisation_energy_eV": 7.03, "bare_electron_affinity_eV": 2.95}, "fit": "8 cells of BeS(111)B on 1 of Y₂SiO₅(10-1), with [10-1] along [010], in 83.7 Å² and 256 atoms; the film is strained by +4.8% and −2.6% in the plane and −0.3% along its normal", "values": {"valence_offset_eV": 2.87, "conduction_offset_eV": 0.39, "work_of_separation_J_per_m2": 1.73, "shortest_distance_across_A": 1.54, "interface_dipole_eV": 2.72, "alignment": "staggered (type II), with the lower conduction edge in Y₂SiO₅ and the higher valence edge in BeS"}, "standard_errors": {}, "definitions": {"valence_offset_eV": "The film's valence edge less the substrate's.", "conduction_offset_eV": "The film's conduction edge less the substrate's.", "work_of_separation_J_per_m2": "The energy to part the interface into two relaxed slabs, with the film still strained.", "shortest_distance_across_A": "The shortest distance between an atom of the substrate and one of the film.", "interface_dipole_eV": "How far joining raises the film's levels against the substrate's, from where a common vacuum level puts them."}, "search": ["the learned potential PET-MAD, with D3's dispersion, relaxed 64 placings of 4 pairs of endings, and has a work of separation of 1.78 J/m² for this one", "Y₂SiO₅ ends, before relaxing and in one cell of its face, in O₂, Y₂O₂ at 0.4 Å, Si₂O₂ at 1.2 Å, Y₂O₂ at 1.8 Å", "BeS(111)B is made neutral by a partly filled outer plane, and ends, before relaxing and in 4 cells of its face, in Be, S₄ at 2.1 Å, Be₄ at 2.8 Å"], "other_endings": ["in the same DFT with Y₂SiO₅ ending in O₄, Y₂ at 0.4 Å, Si₂O₂ at 1.0 Å, Y₂O₂ at 1.7 Å, which ranks 0.30 J/m² behind: valence offset +2.09 eV, conduction offset −0.39 eV, dipole +0.93 eV and work of separation 1.31 J/m², with a bare ionisation energy of 8.19 eV for Y₂SiO₅ and Be–O nearest across (its joined cell's furthest atom, of Be, moved 2.05 Å; less sure, for a field in a slab, a rearranged joined cell and a rearranged bare slab)", "in the same DFT with BeS ending in S₃, Be₄ at 0.7 Å, S₄ at 2.8 Å, which ranks 1.01 J/m² behind: valence offset +1.66 eV, conduction offset −0.82 eV, dipole +2.49 eV and work of separation 1.00 J/m², with a bare ionisation energy of 8.00 eV for BeS and Be–O nearest across (its joined cell's furthest atom, of Be, moved 1.65 Å; less sure, for a field in a slab, states deep in a bare slab's gap and a rearranged joined cell)"], "bonding": "shortest distance across 1.54 Å (Be–O, the film's atom first); contacts within 1.17 times their covalent radii and 0.7 Å of both atoms' shortest: Be–O 4.8 per nm² at 1.54–1.55 Å, S–Y 7.2 per nm² at 2.63–3.40 Å", "structure": {"cell_A": [[6.704, 0.0, 0.0], [0.0, 12.488, 0.0], [0.0, 0.0, 56.0]], "symbols": "O O O O Y Y Si Si O O Y Y O O O O O O O O Y Y O O Si Si Y Y O O O O O O O O Y Y Si Si O O Y Y O O O O O O O O Y Y O O Si Si Y Y O O O O O O O O Y Y Si Si O O Y Y O O O O O O O O Y Y O O Si Si Y Y O O O O O O O O Y Y Si Si O O Y Y O O O O O O O O Y Y O O Si Si Y Y O O O O Be Be Be S S S S Be Be Be Be S S S S Be Be Be Be S S S S Be Be Be Be S S S S Be Be Be Be S S S S Be Be Be Be S S S S Be Be Be Be S S S S Be Be Be Be S S S S Be Be Be Be S S S S Be Be Be Be S S S S Be Be Be Be S S S S Be Be Be Be S S S S Be Be Be Be S S S S Be Be Be Be S S S S Be Be Be Be S S S S Be Be Be Be S S S S Be", "substrate_atoms": 128, "positions_from_the_learned_potential_A": [[6.11, 12.44, 7.27], [3.95, 6.2, 7.27], [1.37, 5.32, 7.71], [1.98, 11.56, 7.7], [4.15, 11.78, 7.85], [5.9, 5.54, 7.85], [2.78, 5.9, 8.34], [0.57, 12.14, 8.34], [6.0, 3.56, 8.46], [4.06, 9.8, 8.46], [1.89, 9.42, 8.97], [1.46, 3.18, 8.97], [3.22, 4.62, 9.28], [0.14, 10.86, 9.28], [2.46, 7.21, 9.28], [0.9, 0.96, 9.28], [4.38, 12.09, 9.99], [5.68, 5.85, 9.99], [3.31, 2.07, 10.11], [0.04, 8.31, 10.11], [5.1, 9.9, 10.39], [4.96, 3.65, 10.39], [0.61, 3.32, 10.9], [2.74, 9.56, 10.9], [3.93, 0.82, 10.94], [6.12, 7.07, 10.94], [2.55, 7.39, 11.57], [0.8, 1.15, 11.57], [5.23, 1.47, 11.7], [4.82, 7.71, 11.7], [0.48, 6.57, 12.07], [2.87, 0.33, 12.06], [2.92, 5.27, 12.3], [0.43, 11.52, 12.3], [4.77, 10.41, 12.7], [5.29, 4.16, 12.7], [0.85, 4.43, 12.78], [2.5, 10.67, 12.78], [6.09, 11.03, 13.45], [3.96, 4.79, 13.45], [2.7, 8.52, 13.52], [0.65, 2.27, 13.52], [5.06, 1.94, 14.0], [4.99, 8.19, 14.0], [0.01, 9.72, 14.19], [3.34, 3.47, 14.19], [5.72, 12.25, 14.44], [4.33, 6.0, 14.44], [0.98, 4.72, 15.03], [2.37, 10.96, 15.03], [6.7, 7.25, 15.28], [3.36, 1.0, 15.28], [1.64, 2.53, 15.47], [1.71, 8.78, 15.47], [4.0, 8.45, 15.95], [6.06, 2.2, 15.95], [0.61, 5.93, 16.02], [2.74, 12.18, 16.02], [5.86, 0.05, 16.69], [4.2, 6.29, 16.69], [1.94, 6.56, 16.77], [1.41, 0.31, 16.77], [3.79, 11.69, 17.17], [6.27, 5.44, 17.17], [6.27, 10.4, 17.37], [3.79, 4.16, 17.37], [1.41, 3.05, 17.77], [1.94, 9.29, 17.77], [4.2, 9.55, 17.84], [5.86, 3.31, 17.84], [2.74, 3.67, 18.51], [0.61, 9.91, 18.51], [6.06, 1.16, 18.59], [4.0, 7.4, 18.59], [1.71, 7.07, 19.07], [1.64, 0.82, 19.07], [3.36, 2.36, 19.26], [6.7, 8.6, 19.26], [2.37, 4.89, 19.51], [0.98, 11.13, 19.51], [4.33, 9.84, 20.09], [5.72, 3.6, 20.09], [3.34, 12.37, 20.35], [0.01, 6.13, 20.35], [4.99, 7.66, 20.54], [5.06, 1.41, 20.54], [0.65, 1.08, 21.02], [2.7, 7.33, 21.02], [3.96, 11.06, 21.09], [6.09, 4.81, 21.09], [2.52, 5.16, 21.76], [0.84, 11.4, 21.76], [5.27, 11.7, 21.86], [4.78, 5.45, 21.86], [0.45, 4.34, 22.22], [2.9, 10.58, 22.22], [2.94, 3.01, 22.46], [0.41, 9.25, 22.46], [4.76, 8.21, 22.89], [5.29, 1.96, 22.88], [0.85, 2.21, 22.86], [2.5, 8.46, 22.86], [6.08, 8.86, 23.65], [3.98, 2.61, 23.65], [2.64, 6.28, 23.69], [0.71, 0.04, 23.69], [5.13, 12.3, 24.13], [4.93, 6.05, 24.13], [6.57, 7.56, 24.52], [3.48, 1.32, 24.51], [5.78, 10.15, 24.57], [4.27, 3.9, 24.57], [1.1, 2.48, 25.0], [2.25, 8.72, 25.0], [6.56, 5.03, 25.4], [3.49, 11.28, 25.41], [1.71, 0.3, 25.64], [1.64, 6.54, 25.63], [3.97, 6.44, 26.25], [6.09, 0.2, 26.25], [0.61, 3.68, 25.97], [2.74, 9.93, 25.97], [5.8, 10.54, 26.85], [4.25, 4.3, 26.85], [2.0, 4.38, 26.5], [1.35, 10.62, 26.5], [3.98, 9.13, 26.73], [6.07, 2.89, 26.73], [0.08, 0.83, 48.73], [1.67, 3.76, 48.73], [3.26, 0.83, 48.73], [3.41, 2.82, 48.64], [1.67, 12.15, 48.66], [6.63, 2.82, 48.64], [5.02, 12.17, 48.63], [1.67, 12.13, 46.56], [3.35, 2.76, 46.55], [5.02, 12.13, 46.46], [6.69, 2.76, 46.55], [5.02, 1.69, 45.83], [3.34, 11.06, 45.83], [1.67, 1.69, 45.82], [0.0, 11.06, 45.83], [6.7, 4.77, 43.73], [5.02, 1.65, 43.73], [3.35, 4.77, 43.73], [1.67, 1.65, 43.73], [6.7, 0.59, 43.04], [1.67, 3.71, 43.04], [3.35, 0.59, 43.04], [5.02, 3.71, 43.04], [1.67, 3.73, 40.93], [6.7, 0.61, 40.93], [5.02, 3.73, 40.93], [3.35, 0.61, 40.93], [1.67, 12.04, 40.24], [3.35, 2.67, 40.24], [5.02, 12.04, 40.24], [6.7, 2.67, 40.24], [3.35, 2.69, 38.14], [1.67, 12.06, 38.14], [6.7, 2.69, 38.14], [5.02, 12.06, 38.14], [6.7, 4.75, 37.44], [5.02, 1.63, 37.44], [3.35, 4.75, 37.44], [1.67, 1.63, 37.44], [5.02, 1.65, 35.34], [3.35, 11.02, 35.34], [1.67, 1.65, 35.34], [6.7, 11.02, 35.34], [1.67, 3.71, 34.64], [6.7, 0.59, 34.64], [5.02, 3.71, 34.64], [3.35, 0.59, 34.64], [0.02, 0.57, 32.54], [1.67, 3.69, 32.52], [3.35, 0.55, 32.56], [5.03, 3.66, 32.53], [3.34, 2.57, 31.85], [1.7, 11.99, 31.85], [0.01, 2.6, 31.82], [5.03, 11.98, 31.93], [1.77, 11.99, 29.71], [3.28, 2.53, 29.73], [5.02, 11.9, 29.87], [0.03, 2.62, 29.7], [5.03, 1.46, 29.07], [3.42, 10.91, 29.03], [1.67, 1.49, 28.84], [0.04, 10.86, 29.28], [5.86, 1.42, 27.16], [3.43, 7.07, 48.73], [5.02, 10.0, 48.73], [6.61, 7.07, 48.73], [0.06, 9.06, 48.64], [5.02, 5.9, 48.66], [3.27, 9.06, 48.64], [1.67, 5.93, 48.63], [5.02, 5.89, 46.56], [0.0, 9.01, 46.55], [1.67, 5.89, 46.46], [3.34, 9.01, 46.55], [1.67, 7.93, 45.83], [6.69, 4.81, 45.83], [5.02, 7.94, 45.82], [3.36, 4.81, 45.83], [3.35, 11.02, 43.73], [1.67, 7.9, 43.73], [6.7, 11.02, 43.73], [5.02, 7.9, 43.73], [3.35, 6.83, 43.04], [5.02, 9.95, 43.04], [6.7, 6.83, 43.04], [1.67, 9.95, 43.04], [5.02, 9.98, 40.93], [3.35, 6.86, 40.93], [1.67, 9.98, 40.93], [6.7, 6.86, 40.93], [5.02, 5.79, 40.24], [6.7, 8.91, 40.24], [1.67, 5.79, 40.24], [3.35, 8.91, 40.24], [6.7, 8.94, 38.14], [5.02, 5.82, 38.14], [3.35, 8.94, 38.14], [1.67, 5.82, 38.14], [3.35, 10.99, 37.44], [1.67, 7.87, 37.44], [6.7, 10.99, 37.44], [5.02, 7.87, 37.44], [1.67, 7.9, 35.34], [6.7, 4.77, 35.34], [5.02, 7.9, 35.34], [3.35, 4.77, 35.34], [5.02, 9.95, 34.64], [3.35, 6.83, 34.64], [1.67, 9.95, 34.64], [6.7, 6.83, 34.64], [3.32, 6.81, 32.54], [5.02, 9.91, 32.53], [6.7, 6.8, 32.56], [1.67, 9.93, 32.52], [0.0, 8.81, 31.85], [5.02, 5.73, 31.93], [3.33, 8.85, 31.82], [1.65, 5.75, 31.84], [5.03, 5.66, 29.87], [0.06, 8.77, 29.73], [1.57, 5.75, 29.71], [3.31, 8.86, 29.69], [1.67, 7.73, 28.84], [6.62, 4.67, 29.03], [5.01, 7.7, 29.07], [3.31, 4.62, 29.28], [4.2, 7.67, 27.16]], "relaxed_positions_A": [[6.11, 12.44, 7.27], [3.95, 6.2, 7.27], [1.37, 5.32, 7.71], [1.98, 11.56, 7.7], [4.15, 11.78, 7.85], [5.9, 5.54, 7.85], [2.78, 5.9, 8.34], [0.57, 12.14, 8.34], [6.0, 3.56, 8.46], [4.06, 9.8, 8.46], [1.89, 9.42, 8.97], [1.46, 3.18, 8.97], [3.22, 4.62, 9.28], [0.14, 10.86, 9.28], [2.46, 7.21, 9.28], [0.9, 0.96, 9.28], [4.38, 12.09, 9.99], [5.68, 5.85, 9.99], [3.31, 2.07, 10.11], [0.04, 8.31, 10.11], [5.1, 9.9, 10.39], [4.96, 3.65, 10.39], [0.61, 3.32, 10.9], [2.74, 9.56, 10.9], [3.93, 0.82, 10.94], [6.12, 7.07, 10.94], [2.55, 7.39, 11.57], [0.8, 1.15, 11.57], [5.23, 1.47, 11.7], [4.82, 7.71, 11.7], [0.48, 6.57, 12.07], [2.87, 0.33, 12.06], [2.92, 5.27, 12.3], [0.43, 11.52, 12.3], [4.77, 10.41, 12.7], [5.29, 4.16, 12.7], [0.85, 4.43, 12.78], [2.5, 10.67, 12.78], [6.09, 11.03, 13.45], [3.96, 4.79, 13.45], [2.7, 8.52, 13.52], [0.65, 2.27, 13.52], [5.06, 1.94, 14.0], [4.99, 8.19, 14.0], [0.01, 9.72, 14.19], [3.34, 3.47, 14.19], [5.72, 12.25, 14.44], [4.33, 6.0, 14.44], [0.98, 4.72, 15.03], [2.37, 10.96, 15.03], [6.7, 7.25, 15.28], [3.36, 1.0, 15.28], [1.64, 2.53, 15.47], [1.71, 8.78, 15.47], [4.0, 8.45, 15.95], [6.06, 2.2, 15.95], [0.61, 5.93, 16.02], [2.74, 12.18, 16.02], [5.86, 0.05, 16.69], [4.2, 6.29, 16.69], [1.94, 6.56, 16.77], [1.41, 0.31, 16.77], [3.79, 11.69, 17.17], [6.27, 5.44, 17.17], [6.27, 10.4, 17.37], [3.79, 4.16, 17.37], [1.41, 3.05, 17.77], [1.94, 9.29, 17.77], [4.2, 9.55, 17.84], [5.86, 3.31, 17.84], [2.74, 3.67, 18.51], [0.61, 9.91, 18.51], [6.06, 1.16, 18.59], [4.0, 7.4, 18.59], [1.71, 7.07, 19.07], [1.64, 0.82, 19.07], [3.36, 2.36, 19.26], [6.7, 8.6, 19.26], [2.37, 4.89, 19.51], [0.98, 11.13, 19.51], [4.33, 9.84, 20.09], [5.72, 3.6, 20.09], [3.34, 12.37, 20.35], [0.01, 6.13, 20.35], [4.99, 7.66, 20.54], [5.06, 1.41, 20.54], [0.65, 1.08, 21.02], [2.7, 7.33, 21.02], [3.96, 11.06, 21.09], [6.09, 4.81, 21.09], [2.51, 5.16, 21.77], [0.84, 11.41, 21.77], [5.28, 11.7, 21.84], [4.78, 5.46, 21.84], [0.45, 4.34, 22.22], [2.9, 10.58, 22.22], [2.94, 3.01, 22.44], [0.42, 9.25, 22.44], [4.76, 8.21, 22.87], [5.29, 1.97, 22.87], [0.86, 2.21, 22.86], [2.49, 8.46, 22.86], [6.08, 8.87, 23.64], [3.98, 2.62, 23.64], [2.64, 6.29, 23.68], [0.71, 0.05, 23.68], [5.12, 12.31, 24.12], [4.93, 6.06, 24.12], [6.58, 7.57, 24.5], [3.47, 1.33, 24.5], [5.78, 10.16, 24.55], [4.27, 3.92, 24.55], [1.08, 2.48, 25.0], [2.27, 8.72, 25.0], [6.56, 5.05, 25.4], [3.49, 11.29, 25.4], [1.71, 0.3, 25.64], [1.64, 6.55, 25.64], [3.98, 6.45, 26.24], [6.08, 0.21, 26.24], [0.61, 3.69, 25.97], [2.74, 9.93, 25.97], [5.8, 10.57, 26.83], [4.26, 4.32, 26.83], [2.0, 4.38, 26.48], [1.35, 10.62, 26.48], [4.0, 9.15, 26.73], [6.06, 2.91, 26.73], [0.08, 0.8, 48.74], [1.67, 3.74, 48.74], [3.26, 0.8, 48.74], [3.41, 2.8, 48.66], [1.67, 12.12, 48.67], [6.63, 2.8, 48.66], [5.02, 12.15, 48.64], [1.67, 12.11, 46.57], [3.35, 2.74, 46.56], [5.02, 12.11, 46.48], [6.69, 2.74, 46.56], [5.02, 1.66, 45.84], [3.34, 11.03, 45.84], [1.67, 1.67, 45.83], [0.0, 11.03, 45.85], [6.7, 4.75, 43.75], [5.02, 1.63, 43.75], [3.35, 4.75, 43.75], [1.67, 1.63, 43.75], [6.7, 0.56, 43.05], [1.67, 3.69, 43.05], [3.35, 0.56, 43.05], [5.02, 3.69, 43.05], [1.67, 3.71, 40.95], [6.7, 0.59, 40.95], [5.02, 3.71, 40.95], [3.35, 0.59, 40.95], [1.67, 12.01, 40.25], [3.35, 2.65, 40.25], [5.02, 12.01, 40.25], [6.7, 2.65, 40.25], [3.35, 2.67, 38.15], [1.67, 12.04, 38.15], [6.7, 2.67, 38.15], [5.02, 12.04, 38.15], [6.7, 4.73, 37.45], [5.02, 1.61, 37.45], [3.35, 4.73, 37.45], [1.67, 1.61, 37.45], [5.02, 1.63, 35.35], [3.35, 10.99, 35.35], [1.67, 1.63, 35.35], [6.7, 10.99, 35.35], [1.67, 3.69, 34.65], [6.7, 0.56, 34.65], [5.02, 3.69, 34.65], [3.35, 0.56, 34.65], [0.02, 0.55, 32.55], [1.67, 3.67, 32.53], [3.34, 0.54, 32.57], [5.03, 3.65, 32.54], [3.34, 2.56, 31.85], [1.69, 11.98, 31.85], [0.01, 2.59, 31.82], [5.03, 11.96, 31.93], [1.76, 11.98, 29.72], [3.28, 2.52, 29.73], [5.02, 11.88, 29.88], [0.02, 2.61, 29.7], [5.03, 1.45, 29.06], [3.42, 10.91, 29.03], [1.66, 1.48, 28.82], [0.03, 10.86, 29.27], [5.85, 1.44, 27.15], [3.43, 7.05, 48.74], [5.02, 9.98, 48.74], [6.61, 7.05, 48.74], [0.06, 9.04, 48.66], [5.02, 5.88, 48.67], [3.27, 9.04, 48.66], [1.67, 5.9, 48.64], [5.03, 5.87, 46.57], [0.0, 8.98, 46.56], [1.67, 5.86, 46.48], [3.34, 8.98, 46.56], [1.67, 7.91, 45.84], [6.69, 4.79, 45.84], [5.02, 7.92, 45.83], [3.36, 4.79, 45.85], [3.35, 10.99, 43.75], [1.67, 7.87, 43.75], [6.7, 10.99, 43.75], [5.02, 7.87, 43.75], [3.35, 6.81, 43.05], [5.02, 9.93, 43.05], [6.7, 6.81, 43.05], [1.67, 9.93, 43.05], [5.02, 9.95, 40.95], [3.35, 6.83, 40.95], [1.67, 9.95, 40.95], [6.7, 6.83, 40.95], [5.02, 5.77, 40.25], [6.7, 8.89, 40.25], [1.67, 5.77, 40.25], [3.35, 8.89, 40.25], [6.7, 8.91, 38.15], [5.02, 5.79, 38.15], [3.35, 8.91, 38.15], [1.67, 5.79, 38.15], [3.35, 10.97, 37.45], [1.67, 7.85, 37.45], [6.7, 10.97, 37.45], [5.02, 7.85, 37.45], [1.67, 7.87, 35.35], [6.7, 4.75, 35.35], [5.02, 7.87, 35.35], [3.35, 4.75, 35.35], [5.02, 9.93, 34.65], [3.35, 6.81, 34.65], [1.67, 9.93, 34.65], [6.7, 6.81, 34.65], [3.33, 6.79, 32.55], [5.02, 9.89, 32.54], [6.7, 6.78, 32.57], [1.67, 9.91, 32.53], [0.0, 8.8, 31.85], [5.02, 5.72, 31.93], [3.33, 8.83, 31.82], [1.65, 5.73, 31.85], [5.03, 5.64, 29.88], [0.06, 8.77, 29.73], [1.58, 5.74, 29.72], [3.32, 8.85, 29.7], [1.68, 7.72, 28.82], [6.63, 4.66, 29.03], [5.02, 7.69, 29.06], [3.31, 4.61, 29.27], [4.21, 7.68, 27.15]], "largest_force_eV_per_A": 0.055}, "notes_on_the_results": {"warnings": ["The slab of BeS carries a field, by which its levels are put 0.16 eV higher at the interface than in its middle. The values are less sure for that.", "BeS's bare levels, and so the dipole, are those of its partly filled plane, and may be far from a real surface's. So may the line-up, where the crystals hardly bond.", "The joined cell has rearranged, moving an atom of Be in BeS by 2.5 Å, and another search could end elsewhere.", "Alone, the slab of BeS has rearranged, moving an atom of Be by 2.6 Å. Its bare levels are that slab's, and the work is measured against it."]}, "run_times": ["structure search with the learned potential PET-MAD and D3 (256 atoms): 805 s on 16 vCPUs (Intel Xeon).", "r²SCAN+rVV10 potentials and edges of a bulk crystal in our DFT code, 2 runs (2 to 32 atoms): 4 to 22 s each on 16 vCPUs (AMD EPYC, Intel Xeon).", "HSE06 band edges of a bulk crystal in our DFT code (32 atoms): 7 s on 60 vCPUs (AMD EPYC).", "HSE06 band edges of a bulk crystal in our DFT code (2 atoms): 6 s on 16 vCPUs (AMD EPYC).", "r²SCAN+rVV10 relaxation of a slab in our DFT code, 7 runs (128 to 256 atoms): 83 to 985 s each on 16 vCPUs (AMD EPYC).", "r²SCAN+rVV10 single point of a slab in our DFT code, 7 runs (128 to 256 atoms): 33 to 356 s each on 16 vCPUs (AMD EPYC, Intel Xeon)."]}